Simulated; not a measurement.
{"formula": "CuGeIrS4", "space_group": "Imma", "property": "Seebeck coefficient against doping and temperature", "of": {"carriers": "holes"}, "method": {"name": "Boltzmann equation at a constant relaxation time, on HSE06's bands with spin–orbit coupling", "program": "The DFT code and BoltzTraP2 26.3.1", "known_error": "In our tests on 16 doped crystals with gaps under 1 eV in r²SCAN, it missed 66 measured coefficients by 20 μV/K in the median, and nine in ten by under 70. Our tests had bands that were fitted to HSE06's levels at fewer k-points."}, "notes": ["Each mass is that of one parabolic band with as many holes and the same conductivity or Seebeck coefficient.", "The values without an axis are for grains of all orientations side by side.", "While one sign of carrier conducts, the coefficient depends on how the relaxation time changes with energy, and not on its length. The second set of values has scattering in proportion to the density of states, which in doped crystals missed measurements by more, nearly always falling short, and sometimes had the wrong sign.", "Doping only moves the Fermi level in the static crystal's bands, which is crude at 10²¹ per cm³. Phonon drag and polarons are left out, and whether the crystal can be so doped or so heated isn't calculated.", "The remaining notes are on the crystal's structure and ground state.", "r²SCAN puts Cu's and Ag's filled d levels too high, so such a compound's gap is typically 0.6 to 1.1 eV too narrow, and can close."], "caution": "Some of these results are doubtful; see the notes after them.", "values": {"net_doping_per_cm3": [1e+18, 1e+19, 1e+20, 1e+21], "seebeck_coefficient_microvolt_per_K": {"300 K": [571, 375, 192, 67], "600 K": [685, 487, 294, 129], "900 K": [748, 554, 357, 176]}, "seebeck_coefficient_with_scattering_by_density_of_states_microvolt_per_K": {"300 K": [496, 299, 117, 2], "600 K": [600, 402, 209, 45], "900 K": [636, 469, 273, 94]}, "seebeck_coefficient_by_axis_microvolt_per_K": {"a": {"300 K": [618, 421, 235, 80], "600 K": [725, 527, 332, 159], "900 K": [781, 592, 395, 210]}, "b": {"300 K": [566, 370, 185, 59], "600 K": [673, 475, 281, 116], "900 K": [734, 538, 341, 158]}, "c": {"300 K": [566, 370, 195, 83], "600 K": [701, 503, 311, 148], "900 K": [766, 575, 379, 197]}}, "conductivity_over_relaxation_time_1e18_per_ohm_m_s": {"300 K": [0.037, 0.36, 3.4, 21], "600 K": [0.024, 0.24, 2.3, 17], "900 K": [0.017, 0.17, 1.6, 13]}, "conductivity_over_relaxation_time_by_axis_1e18_per_ohm_m_s": {"a": {"300 K": [0.01, 0.1, 1.1, 10], "600 K": [0.0097, 0.097, 0.96, 8.5], "900 K": [0.0081, 0.08, 0.8, 7.3]}, "b": {"300 K": [0.081, 0.8, 7.4, 41], "600 K": [0.049, 0.49, 4.7, 32], "900 K": [0.032, 0.32, 3.1, 24]}, "c": {"300 K": [0.019, 0.19, 1.7, 12], "600 K": [0.013, 0.13, 1.2, 10], "900 K": [0.0098, 0.098, 0.96, 8.4]}}, "undoped_seebeck_coefficient_microvolt_per_K": {"900 K": -370}, "undoped_seebeck_coefficient_with_scattering_by_density_of_states_microvolt_per_K": {"900 K": -741}, "undoped_seebeck_coefficient_by_axis_microvolt_per_K": {"a": {"900 K": -595}, "b": {"900 K": -55}, "c": {"900 K": -552}}, "undoped_conductivity_over_relaxation_time_1e18_per_ohm_m_s": {"900 K": 0.0017}, "undoped_conductivity_over_relaxation_time_by_axis_1e18_per_ohm_m_s": {"a": {"900 K": 0.0015}, "b": {"900 K": 0.002}, "c": {"900 K": 0.0016}}, "undoped_carriers_of_each_sign_per_cm3": {"900 K": 2.7e+16}, "fermi_level_below_the_valence_band_top_eV": {"300 K": [-0.11, -0.05, 0.02, 0.14], "600 K": [-0.29, -0.17, -0.04, 0.1], "900 K": [-0.5, -0.32, -0.14, 0.06]}, "conductivity_mass_in_electron_masses": {"300 K": [0.77, 0.77, 0.83, 1.3], "600 K": [1.2, 1.2, 1.2, 1.7], "900 K": [1.7, 1.7, 1.7, 2.1]}, "seebeck_mass_in_electron_masses": {"300 K": [1.8, 1.8, 1.9, 2.3], "600 K": [2.2, 2.2, 2.2, 2.5], "900 K": [2.5, 2.5, 2.5, 2.6]}, "highest_power_factor_over_relaxation_time_1e10_W_per_m_K2_s": {"300 K": 13, "600 K": 30, "900 K": 41}, "doping_at_that_power_factor_per_cm3": {"300 K": 2e+20, "600 K": 6e+20, "900 K": 1e+21}, "seebeck_coefficient_at_that_power_factor_microvolt_per_K": {"300 K": 144, "600 K": 160, "900 K": 176}, "gap_of_these_bands_eV": 1.37}, "structure": {"cell": {"a": 6.984, "b": 7.114, "c": 9.802}, "sites": [["Cu", "4e", 0, 0.25, 0.6214], ["Ge", "4c", 0.25, 0.25, 0.25], ["Ir", "4a", 0, 0, 0], ["S", "8h", 0, 0.0109, 0.2407], ["S", "8i", 0.2246, 0.25, 0.0076]], "relaxed_in": "r²SCAN", "starting_structure": "a guess, made by putting other elements into another crystal's structure, and relaxing or resizing it with learned potentials"}, "ground_state": {"method": "r²SCAN", "program": "dft", "energy_above_hull_meV_per_atom": 0, "magnetic_order": "none"}, "notes_on_the_results": {"notes": ["HSE06's levels were calculated at every k-point. A rough fit to them, from r²SCAN's bands, served only to choose the first of those k-points.", "The bands have a gap of 1.37 eV, against a gap of 0.78 eV in r²SCAN with spin–orbit coupling.", "Within 0.3 eV of their top, the valence bands have maxima at a point near k = (0.01, 0, 0.26) (2 valleys), at a point near k = (0, 0.26, 0.01) (2 valleys, 0.06 eV lower), at Γ (one valley, 0.13 eV lower), at Γ (one valley, 0.21 eV lower) and further off at other points. Here k is in the reciprocal axes of the conventional cell. Valleys with a barrier of under 15 meV between them count as one. Where two bands cross, the interpolation can make the crossing look like a valley.", "The sums count the calculated bands' states within 1.2 eV of the band edges, with BoltzTraP2's limit on the Fermi function's argument (fd._FD_XMAX) set to 60. For the second set, our script finds the mean squared velocity at each energy in bins of 0.005 meV, on up to eight randomly shifted k-meshes.", "BoltzTraP2 interpolated the bands from 208 k-points that symmetry leaves distinct, and misses further points near the edges by about 3 meV. As a check, the sums were repeated with those further points in the interpolation, with other random shifts. That changes the given tables of Seebeck coefficients and conductivities by 4% or less, with a coefficient's size taken as at least 86 μV/K and at most 500.", "At 900 K and light doping, the undoped crystal's own electrons and holes shrink the second set's values. Those values then hang on the gap.", "The undoped values hang on the gap, and the coefficient above all on the assumption that electrons and holes have the same relaxation time. At 900 K they hold only for a perfect crystal, since a real one's defects can outnumber so few carriers. At 300 and 600 K so few carriers cross the gap that they aren't given.", "The highest power factor is sought among the dopings of 10¹⁷ to 10²¹ per cm³ that give the coefficient the carriers' own sign, and leave the Fermi level within 0.5 eV of the gap. At 900 K it is still rising at one of those limits."]}, "run_times": {"this_property": ["r²SCAN+SOC single point with band energies, 6 runs (14 atoms, 72 k-points): from 12 s (bands at 6 k-points) to 44 s (bands at 96 k-points) on 16 vCPUs (AMD EPYC), summing to 2.5 min.", "Gaussian-process model of a hybrid's correction to the bands, 4 runs: 1 to 2 s each on 4 vCPUs (Intel Xeon), summing to 5 s.", "HSE06+SOC single point with band energies, 3 runs (14 atoms, 16 k-points, light settings): from 92 s (bands at 12 k-points) to 2.5 min (bands at 18 k-points) on 16 vCPUs (AMD EPYC), summing to 5.6 min.", "HSE06+SOC single point with band energies, 5 runs (14 atoms, 16 k-points, light settings): from 2.4 min (bands at 13 k-points) to 18 min (bands at 78 k-points) on 16 vCPUs (Intel Xeon), summing to 50 min.", "BoltzTraP2, band interpolation and Boltzmann transport, 2 runs (14 atoms, 11 bands): 22 s (236 irreducible k-points) and 24 s (208 irreducible k-points) on 4 vCPUs (AMD EPYC).", "BoltzTraP2, band interpolation and search for valleys (14 atoms, 11 bands, 208 irreducible k-points): 4 s on 4 vCPUs (AMD EPYC).", "Together these used 16 vCPU-hours."]}}